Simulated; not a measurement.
{"material": "Pnnm CrB₄(101) on I4₁/a SrZnF₄(001)", "family": "metals on semiconductors and insulators", "design": {"substrate": "SrZnF4", "film": "CrB4", "fit": 1}, "method": "One abrupt interface between two stoichiometric slabs in vacuum, at 0 K, with the film strained to the substrate. Indices are on the axes of each space group's standard setting. Each crystal was relaxed beforehand in r²SCAN+rVV10 in VASP. The learned potential PET-MAD ranked its faces and endings, and with D3 chose the arrangement, and but for magnetic metals and some other magnets set the film's thinning and inner displacements and each slab's far face, which DFT holds as they are. r²SCAN+rVV10 in our DFT code (PAW, 480 eV, dipole correction) relaxed up to 6 Å on each side of the interface, and the same atoms of each slab alone, for up to three pairs of endings. The values are those of the pair with the highest work of separation less the cost of its two cuts, which is the potential's less what the bare slabs gain in DFT. Band edges are those of the unstrained bulk crystals in HSE06, plus any spin–orbit shift from r²SCAN in VASP, lined up by the atoms' potentials in each slab's middle, and followed to the interface along any field there.", "check_against_measurements": {"summary": "The barriers were compared with published measurements on 249 pairs, whatever face was measured and with a pair's two barriers related by its measured gap, and were 0.45 eV off for electrons and 0.53 for holes (root mean square), with the largest misses on wide gaps. Their differences between two substrates under one metal beat predicting none, though for electrons only narrowly without the gaps of over 5 eV, but those between two metals on one substrate didn't: they were 0.44 eV off against 0.38, though 70% of those measured at 0.2 eV or more had the right sign. The works were compared with those of 62 pairs, mostly from liquid drops on ceramics or glass and then raised by 28% (the median by which the solid metals' calculated surface energies exceed their liquids' measured surface tensions), and were 0.76 J/m² too high on average, most of all on nitrides, SiC and diamond, and their differences were worse than predicting none (1.04 against 0.54 J/m²). The dipole is unchecked. Where two metals' barriers were calculated to differ by 0.65 eV or more, the measured difference was typically a third of that, so a ranking of metals is the calculation's, and may not hold in real contacts. The 25 electron barriers that were calculated at 0.6 eV or less, with 1.5 eV or more for holes, were 0.5 eV too low on average. About a fifth of the library was added after this comparison: most of its magnets, ordered alloys and semimetals, every crystal of over 24 atoms, and those with Pr, Nd or a noble gas. Eleven electron barriers with those metals, seven of them Cr's, were then 0.77 eV off, or 0.43 without Cr on BN, which was 2.2 eV too low. Three more were stopped unfinished.", "properties": {"electron barrier": {"bar": "missed, with an error in a change of substrate of 0.63 eV, against a bar of 0.40 and 1.31 for predicting no change", "least_change_taken_as_resolved": "0.65 eV"}, "hole barrier": {"bar": "missed, with an error in a change of substrate of 0.80 eV, against a bar of 0.40 and 1.71 for predicting no change", "least_change_taken_as_resolved": "0.8 eV"}}, "failed": {"a barrier's change between two metals on one substrate": "an error of 0.44 eV, against a bar of 0.40 and 0.38 for predicting no change", "work of separation": "an error in a change of 1.04 J/m², against a bar of 0.45 and 0.54 for predicting no change"}}, "known_limit": "Against measurements of liquid metals on crystals with a gap, this method's works of separation did worse than predicting no change. They are those of ideal, clean faces, and can be many times the measured ones, above all on diamond, SiC and nitrides. Our DFT code often warns that a k-mesh, which is shifted off Γ, lacks the crystal's symmetry. For 107 bulk crystals with that warning, the HSE06 gaps were within 0.1 eV of VASP's. Its effect on the slabs is untested.", "warnings": ["Nothing tests how far the two crystals would react in time, or whether this interface could be grown. Other faces, endings or oxygen contents can give very different values."], "caution": "Some of these results are doubtful; see the notes after them.", "substrate": {"formula": "SrZnF4", "space_group": "I4_1/a", "lattice_lengths_A": [5.427, 5.427, 11.55], "face": "(001)", "cells_in_the_ending": 1, "outer_planes_before_relaxing": "F₂, SrZn at 1.0 Å, F₂ at 2.0 Å, F₂ at 2.9 Å", "on_the_relaxed_bare_face": "each element's outermost atom lies at a depth of 0.0 Å for F, 0.9 Å for Zn and 1.0 Å for Sr", "hse06_gap_eV": 7.66, "r2scan_rvv10_gap_without_spin_orbit_coupling_eV": 5.89, "spin_orbit_coupling_included": true, "bare_ionisation_energy_eV": 10.04, "bare_electron_affinity_eV": 2.39}, "film": {"formula": "CrB4", "space_group": "Pnnm", "lattice_lengths_A": [4.706, 5.452, 2.845], "face": "(101)", "cells_in_the_ending": 1, "outer_planes_before_relaxing": "B₄, Cr₂ at 0.5 Å, B₄ at 1.0 Å, B₄ at 2.5 Å", "on_the_relaxed_bare_face": "each element's outermost atom lies at a depth of 0.0 Å for B and 0.5 Å for Cr", "note": "The lattice lengths are the unstrained crystal's, and the bare levels the strained film's.", "bare_work_function_eV": 5.35}, "fit": "1 cell of CrB₄(101) on 1 of SrZnF₄(001), with [10-1] along [100], in 29.4 Å² and 92 atoms; the film is strained by −0.5% and −1.3% in the plane and +0.5% along its normal", "values": {"electron_barrier_eV": 2.23, "hole_barrier_eV": 5.42, "work_of_separation_J_per_m2": 0.83, "shortest_distance_across_A": 1.47, "interface_dipole_eV": 0.73}, "standard_errors": {}, "definitions": {"electron_barrier_eV": "The substrate's conduction edge less the Fermi level.", "hole_barrier_eV": "The Fermi level less the substrate's valence edge.", "work_of_separation_J_per_m2": "The energy to part the interface into two relaxed slabs, with the film still strained.", "shortest_distance_across_A": "The shortest distance between an atom of the substrate and one of the film.", "interface_dipole_eV": "How far joining raises the film's levels against the substrate's, from where a common vacuum level puts them."}, "search": ["the learned potential PET-MAD, with D3's dispersion, relaxed 32 placings, and has a work of separation of 1.06 J/m² for this one", "SrZnF₄ ends, before relaxing and in one cell of its face, in F₂, SrZn at 1.0 Å, F₂ at 2.0 Å, F₂ at 2.9 Å", "CrB₄ ends, before relaxing and in one cell of its face, in B₄, Cr₂ at 0.5 Å, B₄ at 1.0 Å, B₄ at 2.5 Å"], "other_endings": [], "bonding": "shortest distance across 1.47 Å (B–F, the film's atom first); contacts within 1.17 times their covalent radii and 0.7 Å of both atoms' shortest: B–F 3.4 per nm² at 1.47 Å, Cr–F 3.4 per nm² at 2.17 Å, B–Zn 3.4 per nm² at 2.17 Å, B–Sr 3.4 per nm² at 2.97 Å", "structure": {"cell_A": [[5.427, 0.0, 0.0], [0.0, 5.427, 0.0], [0.0, 0.0, 44.8]], "symbols": "F F Sr Zn F F F F Sr Zn F F F F Sr Zn F F F F Sr Zn F F F F Sr Zn F F F F Sr Zn F F F F Sr Zn F F B B B B Cr Cr B B B B B B B B Cr Cr B B B B B B B B Cr Cr B B B B B B B B Cr Cr B B B B B B B B Cr Cr B B B B", "substrate_atoms": 42, "positions_from_the_learned_potential_A": [[1.06, 4.15, 6.75], [4.37, 1.28, 6.75], [2.71, 2.71, 7.7], [5.43, 5.43, 7.65], [4.06, 4.49, 8.66], [1.38, 0.93, 8.65], [1.4, 3.59, 9.62], [4.04, 1.83, 9.62], [2.71, 5.42, 10.58], [5.43, 2.71, 10.59], [4.53, 4.09, 11.58], [0.9, 1.33, 11.58], [3.62, 1.35, 12.48], [1.8, 4.08, 12.48], [0.0, 0.0, 13.48], [2.71, 2.71, 13.48], [1.35, 1.8, 14.48], [4.08, 3.62, 14.48], [4.08, 0.91, 15.37], [1.35, 4.52, 15.37], [0.0, 2.71, 16.37], [2.71, 0.0, 16.37], [1.8, 1.37, 17.37], [3.62, 4.06, 17.37], [0.91, 4.06, 18.26], [4.52, 1.37, 18.26], [2.71, 2.71, 19.26], [0.0, 0.0, 19.26], [4.06, 4.52, 20.26], [1.37, 0.91, 20.26], [1.39, 3.63, 21.18], [4.05, 1.79, 21.15], [2.72, 0.01, 22.15], [5.42, 2.71, 22.09], [4.56, 4.1, 23.13], [0.88, 1.32, 23.11], [3.66, 1.49, 24.06], [1.87, 4.0, 24.1], [0.01, 0.01, 24.89], [2.74, 2.71, 25.26], [2.03, 0.82, 25.91], [0.0, 2.57, 25.86], [3.93, 0.35, 38.05], [1.22, 4.96, 38.05], [4.19, 1.97, 37.87], [1.48, 3.34, 37.87], [4.87, 4.01, 37.55], [2.16, 1.29, 37.55], [0.09, 0.58, 37.35], [2.8, 4.73, 37.36], [0.36, 2.27, 37.18], [3.07, 3.04, 37.18], [2.53, 0.31, 35.79], [5.25, 5.0, 35.79], [2.83, 1.99, 35.61], [0.12, 3.31, 35.61], [3.47, 4.01, 35.2], [0.75, 1.3, 35.2], [4.1, 0.59, 34.82], [1.38, 4.71, 34.82], [4.37, 2.28, 34.66], [1.66, 3.02, 34.66], [1.11, 0.31, 33.35], [3.83, 5.0, 33.35], [1.38, 2.0, 33.19], [4.09, 3.3, 33.19], [2.02, 4.01, 32.79], [4.74, 1.29, 32.79], [2.67, 0.59, 32.4], [5.38, 4.71, 32.4], [2.94, 2.28, 32.23], [0.22, 3.01, 32.23], [5.09, 0.31, 30.92], [2.38, 4.99, 30.92], [5.36, 2.0, 30.75], [2.64, 3.29, 30.76], [0.57, 4.0, 30.37], [3.28, 1.3, 30.39], [1.22, 0.59, 29.95], [3.92, 4.71, 29.98], [1.5, 2.28, 29.76], [4.21, 3.01, 29.8], [3.67, 0.34, 28.47], [0.96, 4.98, 28.44], [3.95, 2.03, 28.27], [1.24, 3.28, 28.26], [4.57, 4.03, 28.06], [1.88, 1.28, 27.91], [5.24, 0.63, 27.78], [2.56, 4.64, 27.78], [0.1, 2.28, 27.28], [2.83, 3.07, 27.35]], "relaxed_positions_A": [[1.06, 4.15, 6.75], [4.37, 1.28, 6.75], [2.71, 2.71, 7.7], [5.43, 5.43, 7.65], [4.06, 4.49, 8.66], [1.38, 0.93, 8.65], [1.4, 3.59, 9.62], [4.04, 1.83, 9.62], [2.71, 5.42, 10.58], [5.43, 2.71, 10.59], [4.53, 4.09, 11.58], [0.9, 1.33, 11.58], [3.62, 1.35, 12.48], [1.8, 4.08, 12.48], [0.0, 0.0, 13.48], [2.71, 2.71, 13.48], [1.35, 1.8, 14.48], [4.08, 3.62, 14.48], [4.08, 0.91, 15.37], [1.35, 4.52, 15.37], [0.0, 2.71, 16.37], [2.71, 0.0, 16.37], [1.8, 1.37, 17.37], [3.62, 4.06, 17.37], [0.91, 4.06, 18.26], [4.52, 1.37, 18.26], [2.71, 2.71, 19.26], [0.0, 0.0, 19.26], [4.06, 4.52, 20.26], [1.37, 0.91, 20.26], [1.36, 3.62, 21.16], [4.09, 1.79, 21.11], [2.74, -0.01, 22.14], [5.42, 2.69, 22.15], [4.59, 4.14, 23.11], [0.96, 1.33, 23.11], [3.75, 1.53, 23.92], [1.87, 3.97, 24.05], [0.06, 0.01, 24.89], [2.78, 2.67, 25.21], [2.1, 0.83, 25.84], [-0.02, 2.58, 25.8], [3.92, 0.4, 38.03], [1.21, 5.01, 38.03], [4.18, 2.01, 37.85], [1.47, 3.39, 37.85], [4.86, 4.06, 37.53], [2.15, 1.34, 37.53], [0.08, 0.63, 37.33], [2.79, 4.78, 37.34], [0.35, 2.32, 37.16], [3.06, 3.09, 37.16], [2.52, 0.36, 35.77], [5.24, 5.05, 35.77], [2.82, 2.04, 35.59], [0.11, 3.36, 35.59], [3.46, 4.06, 35.18], [0.74, 1.34, 35.18], [4.09, 0.64, 34.8], [1.37, 4.76, 34.8], [4.36, 2.33, 34.64], [1.65, 3.07, 34.64], [1.1, 0.36, 33.33], [3.82, 5.05, 33.33], [1.37, 2.05, 33.17], [4.08, 3.35, 33.17], [2.01, 4.05, 32.77], [4.73, 1.34, 32.77], [2.66, 0.63, 32.38], [5.37, 4.76, 32.38], [2.93, 2.33, 32.21], [0.21, 3.06, 32.21], [5.09, 0.36, 30.89], [2.37, 5.04, 30.89], [5.36, 2.04, 30.73], [2.64, 3.35, 30.73], [0.57, 4.05, 30.34], [3.28, 1.35, 30.34], [1.2, 0.64, 29.95], [3.91, 4.75, 29.97], [1.49, 2.33, 29.75], [4.21, 3.06, 29.78], [3.64, 0.38, 28.42], [0.92, 5.0, 28.36], [3.9, 2.06, 28.21], [1.17, 3.31, 28.2], [4.52, 4.07, 28.02], [1.84, 1.31, 27.93], [5.21, 0.7, 27.77], [2.51, 4.66, 27.79], [0.06, 2.31, 27.25], [2.79, 3.1, 27.34]], "largest_force_eV_per_A": 0.019}, "notes_on_the_results": {"warnings": ["The joined cell has rearranged, moving an atom of F in SrZnF₄ by 1.7 Å, and another search could end elsewhere.", "The crystals have begun to react or mix, and the values include that. These atoms have lost at least half of their shortest bonds to their own crystal, and are bonded to the other: 1 F of SrZnF₄ (from Zn to B)."]}, "run_times": ["structure search with the learned potential PET-MAD and D3 (92 atoms): 223 s on 16 vCPUs (Intel Xeon).", "r²SCAN+rVV10 potentials and edges of a bulk crystal in our DFT code (12 atoms): 11 s on 16 vCPUs (Intel Xeon).", "HSE06 band edges of a bulk crystal in our DFT code (12 atoms): 19 s on 16 vCPUs (AMD EPYC).", "r²SCAN+rVV10 relaxation of a slab in our DFT code, 3 runs (42 to 92 atoms): 42 to 260 s each on 16 vCPUs (AMD EPYC, Intel Xeon).", "r²SCAN+rVV10 single point of a slab in our DFT code, 3 runs (42 to 92 atoms): 45 to 102 s each on 16 vCPUs (AMD EPYC, Intel Xeon)."]}